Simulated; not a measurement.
{"property": "nucleation of a metal on a surface: a small cluster, flat against heaped", "metal": "W", "atoms": 5, "substrate": "α-cristobalite SiO₂(101) with 4.9 NH₂ per nm²", "series": ["W clusters on α-cristobalite SiO₂(101) with 4.9 NH₂ per nm², by the number of atoms", "Clusters of 5 atoms on α-cristobalite SiO₂(101) with 4.9 NH₂ per nm², by the metal", "Clusters of 5 W atoms, by the substrate"], "slab": "The slab was cut from the bulk crystal, with two sheets of tetrahedra. Its lowest layers are held at the bulk's places, and their cut bonds are capped with H. Its top was annealed with the learned potential PET-MAD-S 1.6, and r²SCAN+rVV10 then chose among several forms. Its cell has 120 atoms. Its top sheet keeps the crystal's tilts. So a structure in which the slab's atoms have moved far can count some of that gain as binding.", "method": "Plane-wave PAW DFT, with a dipole correction, a 2×2 k-mesh and 0.03 eV of Gaussian smearing, from which the energies are extrapolated to none. r²SCAN+rVV10 (cutoff 570 eV) chose the structures. PBEsol (510 eV) and rev-vdW-DF2 (510 eV) relaxed those again wherever they give a value, with no wider search. All are on r²SCAN+rVV10's lattice. In the DFT code each final energy had a search for lower electronic states with collinear spins, which doesn't try every magnetic order. There is no spin–orbit, zero-point or thermal term, and no vibrations were calculated. The free atom is in each method's lowest state, which needn't be the real atom's.", "search": "The learned potentials PET-MAD-S v1.6.0 and PET-OMat-S v1.0.0 (with D3) and a third one relaxed 486 random, grown and altered starts, and any that split or came within 4.3 Å of its periodic image was dropped. r²SCAN+rVV10 at 450 eV on a 1×1 k-mesh shifted off Γ began to relax 18 of their low structures, and went on with 8, of which 4 had the full settings. A potential also chose some of the relaxations' steps, but every structure here ends on DFT's own forces (at most 0.06 eV/Å, or 0.08 in the other relaxed methods).", "definitions": "A cluster is heaped if an atom sits on top of others, or stands over 1.2 Å above one and clearly further from the slab, so an upright one counts. Any other is called flat, and can be tilted, puckered or even three-dimensional. Either may be a saddle. One under which a bond of the slab has parted counts apart, as reacted. Reactions, alloying and defects weren't searched for. But for their difference, the energies are of the lower of flat and heaped, and a positive binding is a gain.", "known_errors": "This method missed our own marks against measurements. In r²SCAN+rVV10, dimers' binding on metals had a median error of 47% (0.09 eV; always guessing the measured median gives 34%), too strong in 6 of 14, with the right sign in 10 of 11 changes over 0.1 eV. Lone atoms' binding, nearly all on metals, had a median error of 26% (0.53 eV; always guessing the measured median gives 15%), too strong in 21 of 26, with the right sign in 48 of 62 changes over 0.1 eV. Whether the flat cluster of six is the lower gave the observed wetting in 50 of 59 pairs, and wrongly said 'wets' in 9 and 'does not wet' in 0, while guessing that metals alone are wetted gets 50. No nitride, silica or passivated face was among these. A search of twice the effort from another seed, on 25 random pairs of this sort, ended over 0.1 eV lower for 8 of 129 structures and as much higher for 1 (by at most 1.2 eV, or 11% of that one's binding against free atoms). It found 6 forms that the first hadn't, and missed 3. With a denser mesh (and a metal one layer thicker) or a wider sheet, the binding per atom of 12 clusters of four against free atoms moved by at most 0.09 eV (2%). Heaped less flat moved by at most 0.11 eV (10% of its mean size), but for one case whose new search missed the lowest heap, by 2.0 eV.", "doubts": ["Some of these results are doubtful; see the notes after them."], "energies_eV": {"heaped less flat, for the whole cluster (positive if flat is lower)": {"r²SCAN+rVV10": -3.79}, "binding per atom, against lone adatoms": {"r²SCAN+rVV10": 3.62, "PBEsol": 4.18, "rev-vdW-DF2": 3.97}, "binding of the last atom, against a lone adatom": {"r²SCAN+rVV10": 5.05, "PBEsol": 5.45, "rev-vdW-DF2": 5.41}, "energy per atom over the bulk metal": {"r²SCAN+rVV10": 3.8, "PBEsol": 3.7, "rev-vdW-DF2": 3.53}, "binding per atom, against free atoms": {"r²SCAN+rVV10": 4.56, "PBEsol": 5.45, "rev-vdW-DF2": 5.2}, "binding against two clusters, of 3 and 2 atoms": {"r²SCAN+rVV10": 6.37, "PBEsol": 6.13, "rev-vdW-DF2": 5.83}}, "agreement_on_the_sign": {"binding per atom, against lone adatoms": "all 3 methods agree"}, "changes_of_form": ["In PBEsol the flat cluster didn't converge.", "In rev-vdW-DF2 the flat cluster reacted with the surface."], "reacted_over_the_lowest_intact_in_r²SCAN+rVV10_eV": -1.72, "structures_in_r²SCAN+rVV10": {"surface_cell_ang": [[12.86, 0.0], [-2.05, 12.69]], "flat": {"shape": "planar", "raised_atoms": 0, "distances_between_neighbours_ang": [2.24, 2.31, 2.36, 2.43, 2.51, 2.74, 2.74], "each_atom's_nearest_in_the_slab_ang": ["N 2.25, H 2.50", "N 2.44, H 2.65, H 2.73, H 2.78", "N 3.11, H 3.34, H 3.38, H 3.45", "N 2.38, H 2.59", "N 2.42, H 2.50"], "heights_over_the_clean_slab's_highest_atom_but_H_ang": [1.15, 1.62, 1.54, 1.5, 1.07], "largest_move_of_a_slab_atom_but_H_ang": 0.67, "bader_charge_e": 0.16, "atoms'_Hirshfeld_moments_muB": [0.7, 2.6, -0.5, 1.2, -0.4], "moment_of_the_cell_muB": 4.0, "highest_filled_and_lowest_empty_level_on_the_mesh_from_the_vacuum_eV": [-3.28, -2.73], "binding_within_the_cluster_lifted_off_and_frozen_eV": 16.1, "binding_of_that_frozen_cluster_to_the_slab_eV": 2.89, "distance_to_its_periodic_image_ang": 8.3, "atoms_from_its_middle_ang": ["W 1.04 -0.24 -0.23", "W 1.09 2.46 0.25", "W 0.29 -2.39 0.16", "W -1.54 -1.10 0.13", "W -0.87 1.27 -0.31"], "nearest_slab_atoms_ang": ["N 2.55 0.15 -1.84", "N -3.19 -2.23 -1.16", "N -1.75 3.04 -1.71", "N 2.25 4.13 -1.09", "H 2.45 1.17 -1.73", "H -1.02 3.59 -1.24", "H -2.80 -3.13 -0.88", "H 1.72 4.88 -0.63", "H 3.48 -0.10 -1.50", "H 3.16 4.10 -0.63", "H -2.66 3.38 -1.42", "H -4.16 -2.20 -0.87", "N 0.45 -5.21 -1.14", "O -1.66 -1.01 -3.00", "O -0.61 1.42 -3.59", "H -0.48 -5.52 -0.88"]}, "heaped": {"shape": "three-dimensional", "raised_atoms": 2, "distances_between_neighbours_ang": [2.33, 2.34, 2.35, 2.4, 2.42, 2.44, 2.54, 2.81, 2.87], "each_atom's_nearest_in_the_slab_ang": ["N 2.22", "N 2.41", "N 2.32, O 2.66", "H 3.41", "N 4.38"], "heights_over_the_clean_slab's_highest_atom_but_H_ang": [1.15, 1.0, 1.07, 2.45, 3.07], "largest_move_of_a_slab_atom_but_H_ang": 0.35, "bader_charge_e": 0.1, "atoms'_Hirshfeld_moments_muB": [0.0, 0.5, 0.2, 0.6, 0.4], "moment_of_the_cell_muB": 2.0, "highest_filled_and_lowest_empty_level_on_the_mesh_from_the_vacuum_eV": [-3.09, -2.39], "binding_within_the_cluster_lifted_off_and_frozen_eV": 19.15, "binding_of_that_frozen_cluster_to_the_slab_eV": 3.63, "distance_to_its_periodic_image_ang": 9.8, "atoms_from_its_middle_ang": ["W 1.45 0.39 -0.60", "W -0.52 1.61 -0.75", "W -1.06 -0.87 -0.68", "W 0.82 -1.46 0.70", "W -0.69 0.32 1.32"], "nearest_slab_atoms_ang": ["N 3.07 0.65 -2.09", "N -2.75 -2.10 -1.70", "N -0.98 3.59 -2.05", "H 3.21 1.66 -2.10", "O -1.33 -0.55 -3.30", "H 3.96 0.24 -1.76", "H -0.17 4.17 -1.82", "H -2.55 -3.10 -1.63", "H -3.66 -1.94 -1.27", "H -1.80 4.07 -1.69", "Si -2.64 -1.50 -3.33", "H 2.02 3.45 -1.40", "O -0.19 1.85 -3.97", "Si 2.72 0.01 -3.71"]}, "reacted": {"shape": "three-dimensional", "distances_between_neighbours_ang": [2.28, 2.36, 2.41, 2.42, 2.46, 2.49, 2.5, 2.87, 2.88], "each_atom's_nearest_in_the_slab_ang": ["H 3.13, H 3.48", "N 2.31", "H 3.12", "H 1.73, N 2.06", "N 2.32"], "heights_over_the_clean_slab's_highest_atom_but_H_ang": [2.61, 1.0, 3.09, 1.63, 1.17], "slab_bonds_parted": {"H–N": 1}, "largest_move_of_a_slab_atom_but_H_ang": 0.38, "bader_charge_e": 1.03, "atoms'_Hirshfeld_moments_muB": [0.1, -0.2, 0.2, 0.0, 0.1], "moment_of_the_cell_muB": 0.0, "highest_filled_and_lowest_empty_level_on_the_mesh_from_the_vacuum_eV": [-3.17, -2.44], "distance_to_its_periodic_image_ang": 9.7, "atoms_from_its_middle_ang": ["W -0.82 1.51 0.71", "W 0.90 0.82 -0.90", "W 0.92 -0.10 1.19", "W -1.52 -0.58 -0.27", "W 0.53 -1.65 -0.73"], "nearest_slab_atoms_ang": ["H -1.93 -1.38 1.20", "N -3.01 -0.74 -1.69", "N 2.47 1.84 -2.24", "N 0.59 -3.73 -1.77", "H -3.94 -0.54 -1.35", "H -0.37 -4.09 -1.66", "H 2.30 2.86 -2.19", "H 3.38 1.69 -1.81", "H 1.24 -4.36 -1.31", "Si 0.93 -3.35 -3.44", "Si -2.83 -0.26 -3.29", "O 2.29 -2.50 -3.40"]}}, "lone_adatom": {"binding_against_the_free_atom_eV": {"r²SCAN+rVV10": 0.94, "PBEsol": 1.27, "rev-vdW-DF2": 1.23}, "in_r²SCAN+rVV10": {"each_atom's_nearest_in_the_slab_ang": ["N 2.25, N 2.27, H 2.46"], "heights_over_the_clean_slab's_highest_atom_but_H_ang": [0.55], "largest_move_of_a_slab_atom_but_H_ang": 0.57, "bader_charge_e": 0.13, "atoms'_Hirshfeld_moments_muB": [3.7], "moment_of_the_cell_muB": 4.0, "highest_filled_and_lowest_empty_level_on_the_mesh_from_the_vacuum_eV": [-2.48, -1.13]}}, "free_atom's_unpaired_electrons": {"r²SCAN+rVV10": 6.0, "PBEsol": 6.0, "rev-vdW-DF2": 6.0, "HSE06+D3(BJ)": 6.0}, "bulk_metal_cohesive_energy_eV": {"r²SCAN+rVV10": 8.35, "PBEsol": 9.14, "rev-vdW-DF2": 8.73}, "clean_slab_in_r²SCAN+rVV10": {"band_edges_from_the_vacuum_on_a_2x2_mesh_through_Gamma_eV": [-5.94, -0.5]}, "other_runs": "Those of the lone adatom, the clean slab and the other references are in this pair's record of two atoms, and each smaller cluster's in its own.", "notes_on_the_results": {"doubts": ["Under the lone adatom, a slab atom over 4.5 Å away moved by 1.6 Å, so its energy may include a change of the surface itself.", "Under the flat cluster of 4, a slab atom over 4.5 Å away moved by 1.9 Å, so its energy may include a change of the surface itself.", "Under the heaped cluster of 4, a slab atom over 4.5 Å away moved by 1.5 Å, so its energy may include a change of the surface itself.", "Under the flat cluster, a slab atom over 4.5 Å away moved by 0.5 Å, so its energy may include a change of the surface itself.", "Under the heaped cluster, a slab atom over 4.5 Å away moved by 1.8 Å, so its energy may include a change of the surface itself.", "With 1, 2, 3, 4 and 5 W a reacted structure lies lower in r²SCAN+rVV10, so the intact ones that the energies use are only metastable."]}, "run_times": ["relaxations with a learned potential, and not DFT, 4 runs (125 atoms): 1 to 54 s each on one shared H100.", "search for a cluster's structures on the learned potential PET-MAD-S v1.6.0 (125 atoms): 1,178 s on 8 vCPUs (Intel Xeon).", "search for a cluster's structures on the learned potential PET-OMat-S v1.0.0 (125 atoms): 1,088 s on 8 vCPUs (AMD EPYC).", "r²SCAN+rVV10 points of a first look at a cluster (first steps chosen on PET-MAD-S v1.6.0, corrected to them), in the DFT code, 4 runs (125 atoms): 610 to 1,263 s each on 8 vCPUs (AMD EPYC 9755).", "r²SCAN+rVV10 points of a first look at a cluster (first steps chosen on PET-OMat-S v1.0.0, corrected to them), in the DFT code, 8 runs (125 atoms): 502 to 1,415 s each on 8 vCPUs (AMD EPYC 9755, Intel Xeon).", "r²SCAN+rVV10 points of a first look at a cluster, in the DFT code, 6 runs (125 atoms): 395 to 873 s each on 8 vCPUs (AMD EPYC 9755, Intel Xeon).", "r²SCAN+rVV10 points that relax a cluster (first steps chosen on PET-OMat-S v1.0.0, corrected to them), in the DFT code, 3 runs (125 atoms): 692 to 2,671 s each on 8 vCPUs (AMD EPYC 9755, Intel Xeon).", "r²SCAN+rVV10 points that relax a cluster (first steps chosen on PET-MAD-S v1.6.0, corrected to them), in the DFT code, 2 runs (125 atoms): 537 to 1,305 s each on 8 vCPUs (AMD EPYC 9755, Intel Xeon).", "r²SCAN+rVV10 points that relax a cluster, in the DFT code, 3 runs (125 atoms): 152 to 1,708 s each on 8 vCPUs (AMD EPYC, AMD EPYC 9755, Intel Xeon).", "r²SCAN+rVV10 points that relax a cluster, with the search for lower states (first steps chosen on PET-OMat-S v1.0.0, corrected to them), in the DFT code (125 atoms): 988 s on 16 vCPUs (Intel Xeon).", "r²SCAN+rVV10 points that relax a cluster, with the search for lower states (first steps chosen on PET-MAD-S v1.6.0, corrected to them), in the DFT code, 2 runs (125 atoms): 915 to 1,223 s each on 16 vCPUs (Intel Xeon).", "r²SCAN+rVV10 points that relax a cluster, with the search for lower states, in the DFT code (125 atoms): 1,053 s on 16 vCPUs (Intel Xeon).", "PBEsol points that relax a cluster, with the search for lower states (first steps chosen on PET-OMat-S v1.0.0, corrected to them), in the DFT code (125 atoms): 3,952 s on 16 vCPUs (Intel Xeon).", "PBEsol points that relax a cluster, with the search for lower states, in the DFT code, 2 runs (125 atoms): 1,064 to 1,345 s each on 16 vCPUs (Intel Xeon).", "rev-vdW-DF2 points that relax a cluster, with the search for lower states (first steps chosen on PET-OMat-S v1.0.0, corrected to them), in the DFT code (125 atoms): 1,560 s on 16 vCPUs (AMD EPYC).", "rev-vdW-DF2 points that relax a cluster, with the search for lower states, in the DFT code (125 atoms): 317 s on 16 vCPUs (Intel Xeon).", "r²SCAN+rVV10 single points of a cluster lifted off its slab, with the search for lower states, in the DFT code, 2 runs (5 atoms): 600 to 605 s each on 8 vCPUs (Intel Xeon).", "PBEsol points that relax a cluster, with the search for lower states (first steps chosen on PET-MAD-S v1.6.0, corrected to them), in the DFT code (125 atoms): 1,072 s on 16 vCPUs (Intel Xeon).", "rev-vdW-DF2 points that relax a cluster, with the search for lower states (first steps chosen on PET-MAD-S v1.6.0, corrected to them), in the DFT code (125 atoms): 992 s on 16 vCPUs (AMD EPYC)."]}